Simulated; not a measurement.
{"formula": "CoNi2Be3", "space_group": "Cmmm", "property": "plasma frequency and Fermi velocity", "method": {"name": "r²SCAN", "program": "The DFT code and BoltzTraP2 26.3.1", "known_error": "In our tests on 28 metals, its plasma frequencies missed the measured ones by 13% in the median and were mostly too high, most of all in the magnets Fe and FeSn, at 1.7 and 2.6 times the measured."}, "notes": ["BoltzTraP2 interpolated the bands from 793 irreducible k-points. The sums over the Fermi surface are at 300 K, without spin–orbit coupling. The plasma frequency is Drude's, unscreened. All electrons are taken to have one mean free path λ, which isn't calculated. Correlations that make electrons heavier are left out."], "structure": {"cell": {"a": 3.648, "b": 10.942, "c": 5.156}, "sites": [["Co", "4i", 0, 0.3348, 0], ["Ni", "2a", 0, 0, 0], ["Ni", "2d", 0, 0, 0.5], ["Ni", "4j", 0, 0.3343, 0.5], ["Be", "4l", 0, 0.5, 0.2442], ["Be", "8n", 0, 0.1687, 0.2421]], "relaxed_in": "r²SCAN", "starting_structure": "a guess, made by putting other elements into another crystal's structure, and relaxing or resizing it with learned potentials"}, "values": {"plasma_frequency_eV": 4.98, "rms_fermi_velocity_1e5_m_per_s": 6.07, "resistivity_times_mean_free_path_1e-16_ohm_m2": 13.7, "lowest_plasma_frequency_eV": 4.89, "highest_plasma_frequency_eV": 5.08, "resistivity_times_mean_free_path_along_best_axis_1e-16_ohm_m2": 13.3, "resistivity_times_mean_free_path_along_worst_axis_1e-16_ohm_m2": 14.5}, "ground_state": {"method": "r²SCAN", "program": "dft", "energy_above_hull_meV_per_atom": 0, "magnetic_order": "none"}, "notes_on_the_results": {"notes": ["The plasma frequency is 5.08 eV along a, 4.97 along c and 4.89 along b, with a root mean square of 4.98. On their own k-mesh, these sums have 0.22 states per eV and atom at the Fermi level.", "The resistivity times λ is 13.3 × 10⁻¹⁶ Ω m² along a, 13.4 along c and 14.5 along b, with a harmonic mean of 13.7."]}, "run_times": {"this_property": ["r²SCAN single point with band energies, 5 runs (12 atoms, 432 k-points): from 7 s (bands at 122 k-points) to 23 s (bands at 320 k-points) on 16 vCPUs (Intel Xeon), summing to 72 s.", "BoltzTraP2, band interpolation and Boltzmann transport, 3 runs (12 atoms): from 9 s (6 bands, 122 irreducible k-points) to 10 s (7 bands, 793 irreducible k-points) on 4 vCPUs (AMD EPYC), summing to 29 s.", "Together these used 21 vCPU-minutes."]}}